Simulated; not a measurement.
{"material": "P4mm PbTiO₃(100) on Fm-3m SrO(100)", "family": "junctions of semiconductors and insulators", "design": {"substrate": "SrO", "film": "PbTiO3", "fit": 1}, "method": "One abrupt interface between two stoichiometric slabs in vacuum, at 0 K, with the film strained to the substrate. Indices are on the axes of each space group's standard setting. Each crystal was relaxed beforehand in r²SCAN+rVV10 in VASP. The learned potential PET-MAD ranked its faces and endings, and with D3 chose the arrangement, and but for magnetic metals and some other magnets set the film's thinning and inner displacements and each slab's far face, which DFT holds as they are. r²SCAN+rVV10 in our DFT code (PAW, 480 eV, dipole correction) relaxed up to 6 Å on each side of the interface, and the same atoms of each slab alone, for up to three pairs of endings. The values are those of the pair with the highest work of separation less the cost of its two cuts, which is the potential's less what the bare slabs gain in DFT. Band edges are those of the unstrained bulk crystals in HSE06, plus any spin–orbit shift from r²SCAN in VASP, lined up by the atoms' potentials in each slab's middle, and followed to the interface along any field there.", "check_against_measurements": {"summary": "The valence offsets were compared with published measurements on 103 pairs, whatever face was measured, and the conduction offsets on 40, many of them derived from measured gaps. They were 0.91 and 0.93 eV off (root mean square). Half of the valence offsets were within 0.38 eV, but 19 missed by over 1 eV, and the worst by 3.9 eV. Sorted afterwards, those with a face that is said to be made neutral by a partly filled plane, or with a warning of a field, did no better than predicting no change, and those with a gap of over 6 eV were about 1.2 eV off. The work and the dipole are unchecked. About a fifth of the library was added after this comparison: most of its magnets, ordered alloys and semimetals, every crystal of over 24 atoms, and those with Pr, Nd or a noble gas.", "properties": {"valence offset": {"bar": "missed, with a mean error in a change of 0.92 eV, against a bar of 0.35 and 1.76 for predicting no change", "least_change_taken_as_resolved": "0.95 eV"}, "conduction offset": {"bar": "missed, with a mean error in a change of 0.70 eV, against a bar of 0.35 and 1.42 for predicting no change", "least_change_taken_as_resolved": "0.95 eV"}}}, "known_limit": "Our DFT code often warns that a k-mesh, which is shifted off Γ, lacks the crystal's symmetry. For 107 bulk crystals with that warning, the HSE06 gaps were within 0.1 eV of VASP's. Its effect on the slabs is untested.", "warnings": ["Nothing tests how far the two crystals would react in time, or whether this interface could be grown. Other faces, endings or oxygen contents can give very different values."], "caution": "Some of these results are doubtful; see the notes after them.", "substrate": {"formula": "SrO", "space_group": "Fm-3m", "lattice_lengths_A": [5.149, 5.149, 5.149], "face": "(100)", "cells_in_the_ending": 1, "outer_planes_before_relaxing": "SrO, SrO at 2.6 Å", "on_the_relaxed_bare_face": "each element's outermost atom lies at a depth of 0.0 Å for Sr and 0.1 Å for O", "hse06_gap_eV": 4.77, "r2scan_rvv10_gap_without_spin_orbit_coupling_eV": 3.75, "spin_orbit_coupling_included": true, "bare_ionisation_energy_eV": 4.81, "bare_electron_affinity_eV": 0.04}, "film": {"formula": "PbTiO3", "space_group": "P4mm", "lattice_lengths_A": [3.895, 3.895, 4.133], "face": "(100)", "cells_in_the_ending": 1, "outer_planes_before_relaxing": "TiO₂, PbO at 1.9 Å", "on_the_relaxed_bare_face": "each element's outermost atom lies at a depth of 0.0 Å for O, 0.2 Å for Ti and 1.6 Å for Pb", "note": "The lattice lengths are the unstrained crystal's, and the bare levels the strained film's.", "hse06_gap_eV": 2.86, "r2scan_rvv10_gap_without_spin_orbit_coupling_eV": 2.0, "spin_orbit_coupling_included": true, "bare_ionisation_energy_eV": 6.16, "bare_electron_affinity_eV": 3.3}, "fit": "4 cells of PbTiO₃(100) on 5 of SrO(100), with [001] along [01-3], in 66.3 Å² and 170 atoms; the film is strained by +4.5% and −1.5% in the plane and −1.2% along its normal", "values": {"valence_offset_eV": 1.33, "conduction_offset_eV": -0.59, "work_of_separation_J_per_m2": 1.21, "shortest_distance_across_A": 1.94, "interface_dipole_eV": 2.68, "alignment": "straddling (type I), with the lower conduction edge in PbTiO₃ and the higher valence edge in PbTiO₃"}, "standard_errors": {}, "definitions": {"valence_offset_eV": "The film's valence edge less the substrate's.", "conduction_offset_eV": "The film's conduction edge less the substrate's.", "work_of_separation_J_per_m2": "The energy to part the interface into two relaxed slabs, with the film still strained.", "shortest_distance_across_A": "The shortest distance between an atom of the substrate and one of the film.", "interface_dipole_eV": "How far joining raises the film's levels against the substrate's, from where a common vacuum level puts them."}, "search": ["the learned potential PET-MAD, with D3's dispersion, relaxed 32 placings of 2 pairs of endings, and has a work of separation of 1.25 J/m² for this one", "SrO ends, before relaxing and in one cell of its face, in SrO, SrO at 2.6 Å", "PbTiO₃ ends, before relaxing and in one cell of its face, in TiO₂, PbO at 1.9 Å"], "other_endings": ["in the same DFT with PbTiO₃ ending in PbO, TiO₂ at 1.9 Å, which ranks 0.64 J/m² behind: valence offset +0.38 eV, conduction offset −1.54 eV, dipole +0.79 eV and work of separation 0.58 J/m², with a bare ionisation energy of 5.23 eV for PbTiO₃ and Pb–O nearest across (its joined cell's furthest atom, of Pb, moved 0.52 Å; less sure, for a slab that may have changed form)"], "bonding": "shortest distance across 1.94 Å (Ti–O, the film's atom first); contacts within 1.17 times their covalent radii and 0.7 Å of both atoms' shortest: Ti–O 4.5 per nm² at 1.94–2.09 Å, O–Sr 13.6 per nm² at 2.41–2.95 Å, Ti–Sr 1.5 per nm² at 3.12 Å", "structure": {"cell_A": [[3.641, 7.282, 0.0], [-7.282, 3.641, 0.0], [0.0, 0.0, 50.4]], "symbols": "Sr O Sr O Sr O Sr O Sr O Sr O Sr O Sr O Sr O Sr O Sr O Sr O Sr O Sr O Sr O Sr O Sr O Sr O Sr O Sr O Sr O Sr O Sr O Sr O Sr O Sr O Sr O Sr O Sr O Sr O Sr O Sr O Sr O Sr O Sr O Pb O Ti O O Pb O Ti O O Pb O Ti O O Pb O Ti O O Pb O Ti O O Pb O Ti O O Pb O Ti O O Pb O Ti O O Pb O Ti O O Pb O Ti O O Pb O Ti O O Pb O Ti O O Pb O Ti O O Pb O Ti O O Pb O Ti O O Pb O Ti O O Pb O Ti O O Pb O Ti O O Pb O Ti O O Pb O Ti O O", "substrate_atoms": 70, "positions_from_the_learned_potential_A": [[-3.64, 3.64, 7.61], [-1.82, 5.46, 7.68], [-1.82, 5.46, 10.16], [-3.64, 3.64, 10.16], [-3.64, 3.64, 12.74], [-1.82, 5.46, 12.74], [-1.82, 5.46, 15.32], [-3.64, 3.64, 15.32], [-3.64, 3.64, 17.89], [-1.82, 5.46, 17.89], [-1.82, 5.54, 20.44], [-3.49, 3.69, 20.5], [-3.59, 3.95, 23.18], [-2.36, 6.08, 23.64], [-3.64, 7.28, 7.61], [-1.82, 9.1, 7.68], [-1.82, 9.1, 10.16], [-3.64, 7.28, 10.16], [-3.64, 7.28, 12.74], [-1.82, 9.1, 12.74], [-1.82, 9.1, 15.32], [-3.64, 7.28, 15.32], [-3.64, 7.28, 17.89], [-1.82, 9.1, 17.89], [-1.74, 9.09, 20.53], [-3.67, 7.34, 20.47], [-4.07, 7.49, 22.99], [-1.46, 9.34, 22.92], [3.64, 7.28, 7.61], [-5.46, 5.46, 7.68], [-5.46, 5.46, 10.16], [-0.0, 0.0, 10.16], [0.0, 0.0, 12.74], [-5.46, 5.46, 12.74], [-5.46, 5.46, 15.32], [0.0, 0.0, 15.32], [0.0, 0.0, 17.89], [-5.46, 5.46, 17.89], [-5.44, 5.4, 20.38], [3.59, 7.22, 20.5], [-6.97, 3.49, 23.17], [-5.46, 5.46, 22.72], [-0.0, 3.64, 7.61], [1.82, 5.46, 7.68], [1.82, 5.46, 10.16], [-0.0, 3.64, 10.16], [-0.0, 3.64, 12.74], [1.82, 5.46, 12.74], [1.82, 5.46, 15.32], [-0.0, 3.64, 15.32], [-0.0, 3.64, 17.89], [1.82, 5.46, 17.89], [1.76, 5.48, 20.39], [-0.05, 3.65, 20.46], [-0.08, 3.22, 22.92], [1.14, 5.12, 23.6], [-0.0, 7.28, 7.61], [-1.82, 1.82, 7.68], [-1.82, 1.82, 10.16], [-0.0, 7.28, 10.16], [-0.0, 7.28, 12.74], [-1.82, 1.82, 12.74], [-1.82, 1.82, 15.32], [-0.0, 7.28, 15.32], [-0.0, 7.28, 17.89], [-1.82, 1.82, 17.89], [-1.86, 1.74, 20.49], [0.02, 7.25, 20.4], [-0.17, 7.41, 23.75], [-1.48, 1.4, 23.46], [-5.94, 5.51, 42.72], [-2.59, 6.58, 42.79], [-2.93, 6.5, 40.97], [-3.51, 4.72, 40.94], [-4.45, 7.54, 40.94], [-5.82, 5.56, 38.95], [-2.59, 6.58, 38.98], [-2.93, 6.5, 37.08], [-3.54, 4.74, 37.08], [-4.46, 7.48, 37.08], [-5.79, 5.56, 35.15], [-2.6, 6.58, 35.15], [-2.93, 6.5, 33.23], [-3.54, 4.74, 33.23], [-4.46, 7.48, 33.23], [-5.79, 5.56, 31.31], [-2.6, 6.58, 31.31], [-2.97, 6.5, 29.39], [-3.56, 4.74, 29.43], [-4.49, 7.49, 29.4], [-5.79, 5.62, 27.09], [-2.6, 6.48, 27.51], [-2.8, 6.27, 25.53], [-3.6, 4.64, 25.61], [-4.32, 7.38, 25.44], [-4.12, 9.15, 42.72], [-4.41, 2.94, 42.79], [-4.75, 2.86, 40.97], [-1.69, 8.36, 40.94], [-6.27, 3.9, 40.94], [-4.0, 9.2, 38.95], [-4.41, 2.94, 38.98], [-4.75, 2.86, 37.08], [-1.72, 8.38, 37.08], [-6.28, 3.84, 37.08], [-3.97, 9.2, 35.15], [-4.42, 2.94, 35.15], [-4.75, 2.86, 33.23], [-1.72, 8.38, 33.23], [-6.28, 3.84, 33.23], [-3.97, 9.2, 31.31], [-4.42, 2.94, 31.31], [-4.83, 2.86, 29.46], [-1.77, 8.38, 29.44], [-6.34, 3.84, 29.41], [-3.95, 9.19, 27.27], [-4.5, 2.91, 27.57], [-4.79, 2.7, 25.82], [-1.75, 8.3, 25.66], [-6.25, 3.79, 25.47], [-2.3, 3.69, 42.72], [1.05, 4.76, 42.79], [0.71, 4.68, 40.97], [0.13, 2.9, 40.94], [-0.81, 5.72, 40.94], [-2.18, 3.74, 38.95], [1.06, 4.76, 38.98], [0.71, 4.68, 37.08], [0.1, 2.92, 37.08], [-0.82, 5.66, 37.08], [-2.15, 3.74, 35.15], [1.04, 4.76, 35.15], [0.71, 4.68, 33.23], [0.1, 2.92, 33.23], [-0.82, 5.66, 33.23], [-2.15, 3.74, 31.31], [1.04, 4.76, 31.31], [0.78, 4.62, 29.37], [0.1, 2.94, 29.4], [-0.77, 5.63, 29.35], [-2.12, 3.79, 27.63], [1.15, 4.73, 27.4], [0.79, 4.79, 25.47], [0.04, 3.06, 25.38], [-0.74, 5.71, 25.68], [-0.48, 7.33, 42.72], [-0.77, 1.12, 42.79], [-1.11, 1.04, 40.97], [1.95, 6.54, 40.94], [-2.63, 2.08, 40.94], [-0.36, 7.38, 38.95], [-0.76, 1.12, 38.98], [-1.11, 1.04, 37.08], [1.92, 6.56, 37.08], [-2.64, 2.02, 37.08], [-0.33, 7.38, 35.15], [-0.78, 1.12, 35.15], [-1.11, 1.04, 33.23], [1.92, 6.56, 33.23], [-2.64, 2.02, 33.23], [-0.33, 7.38, 31.31], [-0.78, 1.12, 31.31], [-1.08, 1.04, 29.34], [1.93, 6.6, 29.32], [-2.62, 2.04, 29.41], [-0.29, 7.28, 27.58], [-0.85, 1.32, 27.38], [-1.33, 1.28, 25.47], [1.87, 6.8, 25.55], [-2.94, 2.09, 25.49]], "relaxed_positions_A": [[-3.64, 3.64, 7.61], [-1.82, 5.46, 7.68], [-1.82, 5.46, 10.16], [-3.64, 3.64, 10.16], [-3.64, 3.64, 12.74], [-1.82, 5.46, 12.74], [-1.82, 5.46, 15.32], [-3.64, 3.64, 15.32], [-3.64, 3.64, 17.89], [-1.82, 5.46, 17.89], [-1.82, 5.53, 20.45], [-3.5, 3.69, 20.49], [-3.61, 3.93, 23.2], [-2.34, 6.06, 23.62], [-3.64, 7.28, 7.61], [-1.82, 9.1, 7.68], [-1.82, 9.1, 10.16], [-3.64, 7.28, 10.16], [-3.64, 7.28, 12.74], [-1.82, 9.1, 12.74], [-1.82, 9.1, 15.32], [-3.64, 7.28, 15.32], [-3.64, 7.28, 17.89], [-1.82, 9.1, 17.89], [-1.75, 9.1, 20.53], [-3.67, 7.33, 20.45], [-4.04, 7.48, 22.98], [-1.49, 9.34, 22.89], [3.64, 7.28, 7.61], [-5.46, 5.46, 7.68], [-5.46, 5.46, 10.16], [-0.0, 0.0, 10.16], [0.0, 0.0, 12.74], [-5.46, 5.46, 12.74], [-5.46, 5.46, 15.32], [0.0, 0.0, 15.32], [0.0, 0.0, 17.89], [-5.46, 5.46, 17.89], [-5.45, 5.39, 20.38], [3.59, 7.21, 20.48], [-7.0, 3.49, 23.19], [-5.46, 5.46, 22.72], [-0.0, 3.64, 7.61], [1.82, 5.46, 7.68], [1.82, 5.46, 10.16], [-0.0, 3.64, 10.16], [0.0, 3.64, 12.74], [1.82, 5.46, 12.74], [1.82, 5.46, 15.32], [0.0, 3.64, 15.32], [0.0, 3.64, 17.89], [1.82, 5.46, 17.89], [1.76, 5.48, 20.4], [-0.05, 3.66, 20.45], [-0.07, 3.25, 22.92], [1.19, 5.14, 23.58], [-0.0, 7.28, 7.61], [-1.82, 1.82, 7.68], [-1.82, 1.82, 10.16], [-0.0, 7.28, 10.16], [0.0, 7.28, 12.74], [-1.82, 1.82, 12.74], [-1.82, 1.82, 15.32], [0.0, 7.28, 15.32], [0.0, 7.28, 17.89], [-1.82, 1.82, 17.89], [-1.86, 1.73, 20.52], [0.01, 7.25, 20.38], [-0.15, 7.42, 23.74], [-1.5, 1.44, 23.39], [-5.93, 5.51, 42.71], [-2.58, 6.59, 42.78], [-2.91, 6.5, 40.96], [-3.5, 4.72, 40.93], [-4.43, 7.54, 40.94], [-5.8, 5.57, 38.94], [-2.57, 6.59, 38.98], [-2.91, 6.51, 37.07], [-3.53, 4.74, 37.07], [-4.45, 7.49, 37.07], [-5.77, 5.56, 35.15], [-2.59, 6.59, 35.15], [-2.91, 6.51, 33.22], [-3.53, 4.74, 33.22], [-4.45, 7.49, 33.22], [-5.77, 5.56, 31.3], [-2.59, 6.59, 31.3], [-2.95, 6.51, 29.38], [-3.55, 4.74, 29.42], [-4.47, 7.51, 29.38], [-5.75, 5.62, 27.05], [-2.57, 6.48, 27.5], [-2.78, 6.29, 25.52], [-3.58, 4.66, 25.62], [-4.31, 7.38, 25.44], [-4.11, 9.15, 42.71], [-4.4, 2.95, 42.78], [-4.73, 2.86, 40.96], [-1.68, 8.36, 40.93], [-6.25, 3.9, 40.94], [-3.98, 9.21, 38.94], [-4.39, 2.94, 38.98], [-4.73, 2.86, 37.07], [-1.71, 8.38, 37.07], [-6.27, 3.84, 37.07], [-3.95, 9.2, 35.15], [-4.41, 2.95, 35.15], [-4.73, 2.86, 33.22], [-1.71, 8.38, 33.22], [-6.27, 3.84, 33.22], [-3.95, 9.2, 31.3], [-4.41, 2.95, 31.3], [-4.81, 2.86, 29.45], [-1.75, 8.38, 29.42], [-6.33, 3.84, 29.39], [-3.94, 9.2, 27.32], [-4.47, 2.91, 27.56], [-4.79, 2.68, 25.81], [-1.75, 8.28, 25.64], [-6.21, 3.79, 25.44], [-2.29, 3.69, 42.71], [1.06, 4.77, 42.78], [0.73, 4.68, 40.96], [0.14, 2.9, 40.93], [-0.79, 5.72, 40.94], [-2.16, 3.75, 38.94], [1.07, 4.77, 38.98], [0.73, 4.69, 37.07], [0.11, 2.92, 37.07], [-0.81, 5.67, 37.07], [-2.13, 3.74, 35.15], [1.05, 4.77, 35.15], [0.73, 4.69, 33.22], [0.11, 2.92, 33.22], [-0.81, 5.67, 33.22], [-2.13, 3.74, 31.3], [1.05, 4.77, 31.3], [0.79, 4.62, 29.37], [0.11, 2.95, 29.38], [-0.76, 5.62, 29.34], [-2.11, 3.82, 27.61], [1.16, 4.74, 27.39], [0.83, 4.8, 25.45], [0.06, 3.07, 25.36], [-0.7, 5.72, 25.65], [-0.47, 7.33, 42.71], [-0.76, 1.13, 42.78], [-1.09, 1.04, 40.96], [1.96, 6.54, 40.93], [-2.61, 2.08, 40.94], [-0.34, 7.39, 38.94], [-0.75, 1.12, 38.98], [-1.09, 1.04, 37.07], [1.93, 6.56, 37.07], [-2.63, 2.02, 37.07], [-0.31, 7.38, 35.15], [-0.77, 1.13, 35.15], [-1.09, 1.04, 33.22], [1.93, 6.56, 33.22], [-2.63, 2.02, 33.22], [-0.31, 7.38, 31.3], [-0.77, 1.13, 31.3], [-1.06, 1.06, 29.34], [1.95, 6.62, 29.3], [-2.61, 2.04, 29.4], [-0.26, 7.27, 27.6], [-0.85, 1.33, 27.35], [-1.33, 1.31, 25.48], [1.9, 6.82, 25.51], [-2.95, 2.11, 25.43]], "largest_force_eV_per_A": 0.033}, "notes_on_the_results": {"warnings": ["In the joined cell, through much of the slab of PbTiO₃, some distances between neighbours have changed by about 0.3 Å beyond any strain, so it may no longer have the structure that is named."]}, "run_times": ["structure search with the learned potential PET-MAD and D3 (170 atoms): 326 s on 16 vCPUs (Intel Xeon).", "r²SCAN+rVV10 potentials and edges of a bulk crystal in our DFT code, 2 runs (2 to 5 atoms): 4 to 6 s each on 16 vCPUs (AMD EPYC, Intel Xeon).", "HSE06 band edges of a bulk crystal in our DFT code, 2 runs (2 to 5 atoms): 6 to 10 s each on 16 vCPUs (AMD EPYC, Intel Xeon).", "r²SCAN+rVV10 relaxation of a slab in our DFT code, 5 runs (70 to 170 atoms): 30 to 737 s each on 16 vCPUs (AMD EPYC, Intel Xeon).", "r²SCAN+rVV10 single point of a slab in our DFT code, 5 runs (70 to 170 atoms): 36 to 874 s each on 16 vCPUs (AMD EPYC, Intel Xeon)."]}